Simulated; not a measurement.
{"formula": "SrLa2IrO6", "space_group": "P2_1/c", "property": "dielectric response", "method": {"name": "PBEsol+U (U = 2.5 eV on Ir) perturbation theory, at 0 K, in its magnetic order", "program": "dft", "known_error": "In our tests of PBEsol on magnetic insulators, nearly all with a U, the electronic permittivity was typically 17% above the measured one (17 crystals, whose mean errors ran from 5 to 40%), and the static one typically 15% off, mostly too high, and at worst by about 43% (19, many measured at room temperature), but no tested crystal had a moment on a 4d or 5d metal."}, "notes": ["The indices and the reflectance, at normal incidence, hold well below the gap and above the vibrations, and the polarisability is by Clausius and Mossotti's relation. A single permittivity is a mean over directions, and the single index and the reflectance follow from the mean electronic permittivity. The principal indices are listed lowest first, and the birefringence is their spread.", "Tensors have x along a and y in the plane of a and b, and a Born tensor is that of the atom at its site's listed position, with a row for each direction of the field. An element's sites are numbered in the structure's order.", "The listed frequencies are harmonic, at Γ and transverse, with each degenerate set given once. Stability away from Γ wasn't calculated.", "The remaining notes are on the crystal's structure and ground state.", "The ground state's band edges weren't searched for again with spin–orbit coupling, so its gap with that may be too wide. The ground state's two gaps alone don't show whether spin–orbit coupling has inverted the bands.", "With spin–orbit coupling a gap in r²SCAN is usually too narrow, unless the bands are inverted, so it needn't be nearer the real one than the gap without.", "The magnetic orders were compared without spin–orbit coupling, which is strong on Ir, and can change which is lowest.", "r²SCAN can choose the wrong magnetic order, or give one to a crystal that really has none."], "caution": "Some of these results are doubtful; see the notes after them.", "values": {"static_permittivity": 23.1, "electronic_permittivity": 5.8, "ionic_permittivity": 17.3, "refractive_index": 2.41, "principal_refractive_indices": [2.274, 2.466, 2.479], "birefringence": 0.205, "reflectance_below_the_gap": 0.171, "electronic_polarisability_Å3_per_formula_unit": 21.1, "static_permittivity_tensor": [[23.9, 0, -0.4], [0, 22.6, 0], [-0.4, 0, 22.6]], "electronic_permittivity_tensor": [[5.94, 0, 0.33], [0, 6.14, 0], [0.33, 0, 5.31]], "born_charges_e": [{"site": "La", "mean": 4.28, "tensor": [[4.52, 0.29, 0.31], [0.22, 4.45, 0.04], [0.03, 0.34, 3.88]]}, {"site": "Sr", "mean": 2.88, "tensor": [[2.78, 0.27, -0.21], [0, 3.16, 0.23], [0.19, 0.18, 2.68]]}, {"site": "Ir", "mean": 3.35, "tensor": [[3.97, 0.08, 0.38], [0.38, 3.52, 0.24], [0.78, 0.51, 2.57]]}, {"site": "O1", "mean": -2.47, "tensor": [[-3.04, 0.49, -0.48], [0.46, -2.38, 0], [-0.47, -0.14, -1.99]]}, {"site": "O2", "mean": -2.54, "tensor": [[-2.32, -0.4, -0.37], [-0.32, -3.32, -0.78], [-0.39, -0.88, -1.97]]}, {"site": "O3", "mean": -2.39, "tensor": [[-2.53, 0.55, 0.45], [0.57, -2.09, 0.42], [0.35, 0.31, -2.55]]}], "infrared_active_frequencies_cm-1": [63, 77, 80, 97, 108, 115, 119, 137, 148, 161, 166, 182, 198, 209, 226, 243, 265, 268, 273, 287, 319, 321, 334, 353, 369, 395, 448, 473, 474, 493, 523, 538, 543], "permittivity_that_each_adds": [0.19, 0.83, 1.99, 0.45, 1.41, 1.89, 0.48, 1.67, 0.79, 0.35, 0.66, 0.79, 0.4, 0.01, 0.09, 0.1, 0.02, 0.03, 0.57, 0.42, 0.29, 0.0, 0.55, 1.05, 0.32, 0.05, 0.01, 0.45, 0.57, 0.06, 0.3, 0.42, 0.03], "other_optical_frequencies_cm-1": [68, 78, 92, 110, 117, 150, 172, 188, 204, 236, 252, 259, 303, 332, 342, 370, 383, 455, 518, 543, 551, 564, 641, 643], "highest_polar_longitudinal_frequency_cm-1": 631}, "structure": {"cell": {"a": 5.729, "b": 6.089, "c": 10.167, "beta": 124.55}, "sites": [["La", "4e", 0.2287, 0.0588, 0.7445], ["Sr", "2a", 0, 0, 0], ["Ir", "2d", 0.5, 0, 0.5], ["O", "4e", 0.1578, 0.1685, 0.4494], ["O", "4e", 0.2657, 0.7223, 0.4259], ["O", "4e", 0.4007, 0.0655, 0.2737]], "relaxed_in": "r²SCAN", "starting_structure": "a guess, made by putting other elements into a known structure and scaling its cell"}, "ground_state": {"method": "r²SCAN", "program": "dft", "energy_above_hull_meV_per_atom": 75, "magnetic_order": "antiferromagnetic"}, "notes_on_the_results": {"notes": ["Perturbation theory here doesn't take r²SCAN with spin, so the crystal was relaxed again in PBEsol+U, with a U of 2.5 eV on Ir. These results are for that crystal, and the structure that is given is the one from which it began. The new cell is 1.8% smaller, and its gap on the k-mesh is 0.65 eV.", "Of the 17.3 that the ions add to the mean permittivity, 1.99 comes from the vibration at 80 cm⁻¹ (kinetic energy 39% Ir, 23% Sr, 23% O and 15% La), 1.89 from that at 115 cm⁻¹ (49% La, 32% Ir and 10% O) and 1.67 from that at 137 cm⁻¹ (50% La, 26% Ir and 15% Sr). The lowest vibration that adds 0.1 or more is at 63 cm⁻¹ (59% La, 20% Ir and 13% O), and adds 0.19. The polar vibrations' mean frequency, weighted by what each adds and taken over inverse squares, is 126 cm⁻¹.", "The lowest optical vibration's kinetic energy is 59% La, 20% Ir and 13% O, and the highest one's 100% O.", "Spin–orbit coupling may invert the bands, and these values, which leave it out, could then be far off.", "With so narrow a gap the electronic permittivity can be far off.", "The structure's symmetry forbids piezoelectricity.", "The remaining notes are on the crystal's structure and ground state.", "Without a U, the gap in r²SCAN of a compound with moments on an open d shell can be several times too narrow.", "Spin–orbit coupling takes the ground state's largest spin moment from 0.49 to 0.26 μB."]}, "run_times": {"this_property": ["PBEsol+U single point, 2 runs (40 atoms, 16 k-points, spin-polarised): 2.4 to 3.4 min each on 4 vCPUs (Intel Xeon).", "PBEsol+U single point, 2 runs (40 atoms, spin-polarised): 1.9 min (72 k-points) and 2.6 min (96 k-points) on 16 vCPUs (AMD EPYC).", "PBEsol+U search for the lowest filling of the orbitals (40 atoms, 9 k-points, spin-polarised, light settings): 7.7 min on 4 vCPUs (Intel Xeon).", "PBEsol+U relaxation (40 atoms, 32 k-points, spin-polarised, 9 steps): 11 min on 16 vCPUs (AMD EPYC).", "PBEsol+U single point with band energies, 2 runs (40 atoms, 72 k-points, spin-polarised): 2.1 min (bands at 20 k-points) and 7.0 min (bands at 101 k-points) on 16 vCPUs (AMD EPYC).", "PBEsol+U DFPT Γ-point phonons, permittivity and Born charges with their ground state (40 atoms, 72 k-points, 288-point k-mesh for the field's response in a reduced basis, spin-polarised): 2.1 h on 32 vCPUs (AMD EPYC).", "Together these used 76 vCPU-hours."]}}